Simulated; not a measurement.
{"formula": "Ba4TiIr3O12", "space_group": "R-3m", "property": "a calculation that gave no result", "of": {"calculation": "magnetocrystalline anisotropy", "settings": {"functional": "r2SCAN", "self-consistent": false}}, "method": {"name": "magnetocrystalline anisotropy, for the crystal as relaxed in r²SCAN", "program": "dft"}, "notes": ["The remaining notes are on the crystal's structure and ground state.", "Without a U, r²SCAN can turn an insulating oxide or halide with moments into a metal.", "r²SCAN can give a metal moments that are too large, or that the real one lacks, and can choose the wrong order."], "structure": {"cell": {"a": 5.739, "c": 28.5}, "sites": [["Ba", "6c", 0, 0, 0.1261], ["Ba", "6c", 0, 0, 0.2888], ["Ti", "3a", 0, 0, 0], ["Ir", "3b", 0, 0, 0.5], ["Ir", "6c", 0, 0, 0.4113], ["O", "18h", 0.1593, 0.8407, 0.456], ["O", "18h", 0.1641, 0.8359, 0.0392]], "relaxed_in": "r²SCAN", "starting_structure": "a guess, made by putting other elements into another crystal's structure, and relaxing or resizing it with learned potentials"}, "ground_state": {"method": "r²SCAN", "program": "dft", "energy_above_hull_meV_per_atom": 0, "magnetic_order": "ferromagnetic", "kind_of_order_is_decided_in_this_method": false}, "notes_on_the_results": {"notes": ["The anisotropy is not settled, since its moments vanish in this functional.", "The remaining notes are on the crystal's structure and ground state.", "The ground state's Fermi level lies about 0.8 eV below a gap of about 1.5 eV, with 3 holes between them for every 20 atoms.", "Spin–orbit coupling takes the ground state's density of states at the Fermi level from 0.33 to 0.40 per eV per atom."]}, "run_times": {"this_calculation": ["r²SCAN single point with force-theorem magnetic anisotropy, stopped by an error, 3 runs (20 atoms, 196 k-points, spin-polarised): 70 s to 2.6 min each on 16 vCPUs (AMD EPYC), summing to 5.1 min."]}}